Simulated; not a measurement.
{"model": "It's a periodic stack at 0 K, which starts as one domain with abrupt, coherent interfaces, though the search may move their outermost anions. One slab of the electrode joins the film's top to the next image's bottom, which shorts the capacitor. The cell's area is 44.9 Å², each plane has 4 of the film's cations, and the electrodes are strained onto it. Unless a change is named, the film starts stoichiometric, with each face ending in a whole plane of O, one for each outermost cation. Its polar axis is at about 55° to its normal. Polarisation is counted from the cubic fluorite's, with every O kept between its two planes of cations.", "method": "Plane-wave PAW DFT in VASP 6.6.1 at 520 eV, with 4 irreducible k-points, Gaussian smearing of 0.15 eV and no spin. For each face the learned potential PET-MAD proposed structures, from a basin-hopping search of the registry and the outermost atoms' places, at one orientation of the electrode. Where it found several low ones, they were ranked by three DFT steps each, in a film of 4 cation planes whose middle was held as in the bulk. The whole stack's atoms and its third cell vector were then relaxed in r²SCAN+rVV10, with PET-MAD proposing the steps. Every other method is a single point on that structure. In that relaxed stack PET-MAD tried 2 anions to take. After three DFT steps its best starts had 0.00 eV (where the defect left its sort of site), 0.11 eV (where the defect left its sort of site), 1.80 eV (from the unrelaxed site) (where the defect left its sort of site), 0.00 eV (where the defect left its sort of site) and 0.09 eV (where the defect left its sort of site) over the one that was relaxed in r²SCAN+rVV10, as a neutral cell. The defect repeats every 45 Å² (2.2×10¹⁴ cm⁻²), with its nearest image 7.1 Å away. A defect can trade electrons with the electrodes, and a charged one is then a sheet of charge, which can cost more than a dilute one would. The O goes to O₂ at 0 K, with no zero-point energy or correction of the molecule's binding. Where atoms took each other's sites, the defect is given where it ended. The emptied site is carried with the cation planes beside it. The bands' shifts are those of the electrostatic potential at the cations. A barrier is the distance from the Fermi level to the film's band edge, extrapolated to its outermost cations along the straight line of the electrostatic potential at its middle's atoms, whose slope is the field. In a polar (001) fluorite that line is fitted with a tail from each face, which falls to 31% a plane, so its field is the one that the middle would have without the faces' distortions. r²SCAN+rVV10's edges are those of a crystal that repeats the film's middle, on a Γ-centred mesh and without spin–orbit coupling. A layer's offset is null where it lacks a fifth or more of the bulk's anions.", "known_errors": "These energies have no measured values to be checked against. Faces of nearly the same energy can have very different barriers, and the search can miss a lower one. Between HfO₂, Hf₀.₅Zr₀.₅O₂ and ZrO₂ on one electrode, beyond the usual shift between those films, 30% of the barriers differed by over 0.25 eV (14% of their mean), and the worst by 2.5 eV, which can reverse the change on switching. So such a difference may come from the face that was found, and not from the film or electrode.", "numerical_checks": "The relaxation took 4 DFT points, and left a largest force of 0.021 eV/Å. A single point with spin ended with no moment over 0.05 µB.", "doubts": ["Some of these results are doubtful; see the notes after them."], "the_film's_bulk": {"lattice": "stress-free", "atoms_in_its_cell": 12, "that_cell's_r²SCAN+rVV10_edges_A": [5.221, 5.012, 5.035], "angles_deg": [90.0, 90.0, 90.0], "gaps_eV": {"r²SCAN+rVV10": 4.95, "PBEsol": 4.36, "LDA": 4.28, "RPBE": 4.54, "TASK": 5.82, "HSE06": 6.12}, "the_polar_phase's_r²SCAN+rVV10_polarisation_across_the_film_uC_per_cm2": 32.0, "its_PBEsol_optical_permittivity": 5.09}, "the_electrodes": {"crystal": "hcp Ru", "face": "Ru(0001)", "r²SCAN+rVV10_bulk_a_b_c_A": [2.699, 2.699, 4.255], "principal_strains_to_fit_the_film_percent": [2.1, -0.5], "atomic_planes": 6, "atoms_in_its_first_plane": {"Ru": 7}}, "without_the_defect": {"outcome": "It stays polar, with 108% of the bulk's polarisation across its middle.", "r²SCAN+rVV10_barriers_at_the_bottom_and_top_eV": {"for_electrons": [2.12, 2.32], "for_holes": [2.83, 2.62]}, "r²SCAN+rVV10_upward_field_MV_per_cm": 1.4}, "r²SCAN+rVV10_surroundings": {"the_emptied_site": {"height_above_the_bottom_cation_plane_A": -0.98, "its_nearest_atoms_before_A": "Ru 1.98; Hf 2.03; Hf 2.04; O 2.46; O 2.57; O 2.66; O 2.75; O 2.89", "and_after_A": "Ru 1.72; Hf 2.03; Hf 2.11; O 2.24; O 2.54; O 2.55; O 2.82; O 2.96"}, "electrons_that_the_electrode's_own_atoms_gain_at_the_bottom_and_top_by_Bader": [0.87, 0.01], "cation_planes_from_the_bottom": {"height_A": [0.0, 2.95, 5.89, 8.82, 11.76, 14.68], "cations'_offset_above_their_layer's_anions_A": [0.14, 0.18, 0.18, 0.18, 0.18, 0.23], "that_offset_in_the_bulk_A": [0.17, 0.17, 0.17, 0.17, 0.17, 0.17], "states_at_the_Fermi_level_per_eV_and_cation": [0.13, 0.007, 0.00032, 0.00035, 0.0065, 0.14], "cations'_mean_Bader_charge_e": [2.49, 2.66, 2.66, 2.66, 2.66, 2.51], "that_offset_without_the_defect_A": [0.16, 0.18, 0.18, 0.18, 0.18, 0.23], "the_defect's_shift_of_the_bands_against_the_Fermi_level_eV": [-0.04, -0.13, -0.09, -0.06, -0.03, -0.01]}}, "r²SCAN+rVV10_structure": {"formula": "O47Hf24Ru42", "cell_A": [[-3.471, 6.199, 0.0], [-7.237, 0.0, 0.0], [1.135, -1.351, 30.652]], "only_these_atoms_are_printed": "those within 4.5 Å of the defect", "the_emptied_site_x_y_z_A": [-7.79, 4.41, -0.98], "atoms_x_y_z_A": "Ru -8.32 6.19 -4.79; Ru -6.31 4.43 -4.76; Ru -8.92 3.55 -4.75; Ru -5.86 2.96 -2.79; Ru -3.80 1.15 -2.77; Ru -6.29 0.37 -2.75; Ru -1.17 2.02 -2.73; Ru -3.25 3.84 -2.69; Ru -7.83 4.69 -2.68; Ru -5.34 5.57 -2.67; O -1.12 1.51 -0.73; O -5.65 1.14 -0.62; O -3.34 4.11 -0.60; O -5.49 5.26 -0.31; Hf -3.49 6.10 -0.09; Hf -3.79 0.04 -0.08; Hf -5.17 3.14 -0.01; Hf -8.91 3.17 0.18; O -3.46 1.94 0.56; O -8.82 5.26 0.82; O -6.95 3.02 0.97; O -4.57 3.69 1.98; O -6.75 6.18 2.13; O -1.85 3.18 2.29; Hf -8.59 5.24 2.98"}, "notes_on_the_results": {"doubts": ["The vacancy has moved from the sort of site that it was made on, which a neighbour filled, so its energy and surroundings are those of the site where it ended."]}, "run_times": ["r²SCAN+rVV10 relaxation of the film's bulk crystal in VASP (12 atoms): 676 s on 32 vCPUs (AMD EPYC).", "r²SCAN+rVV10, PBEsol, LDA, RPBE, TASK band edges of the film's bulk crystal in VASP (12 atoms): 71 s on 32 vCPUs (AMD EPYC).", "HSE06 band edges of the film's bulk crystal in VASP (12 atoms): 1,942 s on 32 vCPUs (AMD EPYC).", "r²SCAN+rVV10 Berry phases and PBEsol optical permittivity of the film's bulk crystal in VASP (12 atoms): 841 s on 32 vCPUs (AMD EPYC).", "r²SCAN+rVV10 relaxation of an electrode's bulk crystal in VASP (2 atoms): 217 s on 16 vCPUs (AMD EPYC).", "r²SCAN+rVV10 relaxation and single points of a molecule in VASP (2 atoms): 313 s on 16 vCPUs (AMD EPYC).", "search for an interface's structure with the learned potential PET-MAD, 2 runs (78 atoms): 423 to 440 s each on 32 vCPUs (AMD EPYC).", "first relaxation of a capacitor with the learned potential PET-MAD, 5 runs (90 to 114 atoms): 12 to 22 s each on 8 vCPUs (AMD EPYC, Intel Xeon).", "r²SCAN+rVV10 relaxation of a capacitor in VASP, with steps from PET-MAD, 13 runs (90 to 114 atoms): 1,089 to 5,309 s each on 32 vCPUs (AMD EPYC, Intel Xeon).", "search for a defect's site with the learned potential PET-MAD, 2 runs (114 atoms): 209 to 239 s each on 32 vCPUs (Intel Xeon).", "r²SCAN+rVV10 single point of a capacitor in VASP, with Bader charges by critic2, 2 runs (113 to 114 atoms): 981 to 1,148 s each on 32 vCPUs (AMD EPYC, Intel Xeon).", "PBEsol, LDA, RPBE single points of a capacitor in VASP, 2 runs (113 to 114 atoms): 890 to 1,020 s each on 32 vCPUs (AMD EPYC, Intel Xeon).", "PBEsol single point of a capacitor in VASP, 2 runs (113 to 114 atoms): 1,052 to 1,226 s each on 32 vCPUs (AMD EPYC).", "r²SCAN+rVV10 single point of a capacitor with spin in VASP, 2 runs (113 to 114 atoms): 2,798 to 2,853 s each on 32 vCPUs (AMD EPYC, Intel Xeon).", "TASK single point of a capacitor in VASP (114 atoms): 1,049 s on 32 vCPUs (AMD EPYC).", "r²SCAN+rVV10 band edges and Berry phase of a crystal that repeats the film's middle in VASP (12 atoms): 80 s on 32 vCPUs (Intel Xeon)."]}